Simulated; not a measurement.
{"formula": "IrNb4S8", "space_group": "P6_3/mmc", "property": "plasma frequency and Fermi velocity", "method": {"name": "r²SCAN", "program": "The DFT code and BoltzTraP2 26.3.1", "known_error": "In our tests on 28 metals, its plasma frequencies missed the measured ones by 13% in the median and were mostly too high, most of all in the magnets Fe and FeSn, at 1.7 and 2.6 times the measured."}, "notes": ["BoltzTraP2 interpolated the bands from 56 irreducible k-points. The sums over the Fermi surface are at 300 K, without spin–orbit coupling. The plasma frequency is Drude's, unscreened. All electrons are taken to have one mean free path λ, which isn't calculated. Correlations that make electrons heavier are left out."], "structure": {"cell": {"a": 6.68, "c": 11.958}, "sites": [["Ir", "2a", 0, 0, 0], ["Nb", "2b", 0, 0, 0.25], ["Nb", "6h", 0.4915, 0.983, 0.25], ["S", "4f", "1/3", "2/3", 0.1148], ["S", "12k", 0.1663, 0.3326, 0.6202]], "relaxed_in": "r²SCAN", "starting_structure": "a guess, made by putting other elements into another crystal's structure, and relaxing or resizing it with learned potentials"}, "values": {"plasma_frequency_eV": 1.77, "rms_fermi_velocity_1e5_m_per_s": 2.99, "resistivity_times_mean_free_path_1e-16_ohm_m2": 50.4, "lowest_plasma_frequency_eV": 1.76, "highest_plasma_frequency_eV": 1.77, "resistivity_times_mean_free_path_along_best_axis_1e-16_ohm_m2": 46.5, "resistivity_times_mean_free_path_along_worst_axis_1e-16_ohm_m2": 60.7}, "ground_state": {"method": "r²SCAN", "program": "dft", "energy_above_hull_meV_per_atom": 0, "magnetic_order": "none"}, "notes_on_the_results": {"notes": ["The plasma frequency is 1.76 eV in the ab plane and 1.77 along c, with a root mean square of 1.77. On their own k-mesh, these sums have 0.24 states per eV and atom at the Fermi level.", "The resistivity times λ is 46.5 × 10⁻¹⁶ Ω m² in the ab plane and 60.7 along c, with a harmonic mean of 50.4."]}, "run_times": {"this_property": ["r²SCAN single point with band energies, 3 runs (26 atoms, 144 k-points): from 12 s (bands at 24 k-points) to 75 s (bands at 320 k-points) on 16 vCPUs (AMD EPYC), summing to 1.7 min.", "BoltzTraP2, band interpolation and Boltzmann transport, 2 runs (26 atoms, 6 bands): 2 s (24 irreducible k-points) and 3 s (56 irreducible k-points) on 4 vCPUs (Intel Xeon).", "Together these used 28 vCPU-minutes."]}}